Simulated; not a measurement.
{"formula": "KEu(NH2)3", "space_group": "P2_1/c", "property": "plasma frequency and Fermi velocity", "method": {"name": "r²SCAN", "program": "The DFT code and BoltzTraP2 26.3.1", "known_error": "In our tests on 28 metals, its plasma frequencies missed the measured ones by 13% in the median and were mostly too high, most of all in the magnets Fe and FeSn, at 1.7 and 2.6 times the measured."}, "notes": ["BoltzTraP2 interpolated the bands from 6156 irreducible k-points. The sums over the Fermi surface are at 300 K, without spin–orbit coupling. The plasma frequency is Drude's, unscreened. All electrons are taken to have one mean free path λ, which isn't calculated. Correlations that make electrons heavier are left out.", "r²SCAN puts europium's filled 4f states too high, so the real crystal may be a semiconductor, with no Fermi surface.", "These are the figures of the magnetic order that is given, and can change much with that order.", "The remaining notes are on the crystal's structure and ground state.", "r²SCAN can make the volume of a compound of divalent Eu 5% too small.", "r²SCAN can choose the wrong magnetic order in a metal."], "caution": "The crystal's structure or ground state is in some doubt; see the notes after the results.", "values": {"plasma_frequency_eV": 0.99, "rms_fermi_velocity_1e5_m_per_s": 1.62, "resistivity_times_mean_free_path_1e-16_ohm_m2": 131, "lowest_plasma_frequency_eV": 0.93, "highest_plasma_frequency_eV": 1.08, "resistivity_times_mean_free_path_along_best_axis_1e-16_ohm_m2": 74.9, "resistivity_times_mean_free_path_along_worst_axis_1e-16_ohm_m2": 212, "spin_polarisation_of_current_percent": -43}, "structure": {"cell": {"a": 6.927, "b": 11.609, "c": 7.013, "beta": 109.49}, "sites": [["K", "4e", 0.2387, 0.0853, 0.1037], ["Eu", "4e", 0.357, 0.7378, 0.5909], ["N", "4e", 0.1183, 0.6503, 0.7623], ["N", "4e", 0.3094, 0.5859, 0.3153], ["N", "4e", 0.3718, 0.178, 0.5461], ["H", "4e", 0.0112, 0.1992, 0.7637], ["H", "4e", 0.0893, 0.5816, 0.8401], ["H", "4e", 0.1563, 0.5841, 0.2316], ["H", "4e", 0.2224, 0.1704, 0.5386], ["H", "4e", 0.354, 0.5059, 0.2855], ["H", "4e", 0.4163, 0.0933, 0.5548]], "relaxed_in": "r²SCAN", "starting_structure": "a guess, made by putting other elements into another crystal's structure, and relaxing or resizing it with learned potentials"}, "ground_state": {"method": "r²SCAN", "program": "dft", "energy_above_hull_meV_per_atom": 0, "magnetic_order": "ferromagnetic", "kind_of_order_is_decided_in_this_method": false}, "notes_on_the_results": {"notes": ["The plasma frequency is 1.08 eV along c, 0.95 along b and 0.93 normal to the bc plane, with a root mean square of 0.99.", "The resistivity times λ is 74.9 × 10⁻¹⁶ Ω m² along c, 207 along b and 212 normal to the bc plane, with a harmonic mean of 131.", "The mean plasma frequency is 0.53 eV for the majority spin and 0.83 eV for the minority spin, which add in squares. In these sums the two spins have 0.16 and 0.01 states per eV and atom, with root-mean-square velocities of 0.90 and 4.91 × 10⁵ m/s. With one relaxation time, the current's spin polarisation is 43%, in favour of the minority spin.", "The remaining notes are on the crystal's structure and ground state.", "The crystal's relaxation began in space group P2_1 with 44 atoms in the primitive cell, and ended within 0.03 Å of the higher symmetry of space group P2_1/c.", "The magnetic order is undecided, since the lowest states are too close to rank with confidence.", "r²SCAN puts europium's filled 4f states too high, which often closes a gap, and then makes its magnetic order unreliable. In that functional the crystal's electrons nearly fill whole bands, so the real one may well be a semiconductor."]}, "run_times": {"this_property": ["r²SCAN single point with band energies, 28 runs (44 atoms, 180 k-points, spin-polarised): from 68 s (bands at 125 k-points) to 5.7 min (bands at 473 k-points) on 16 vCPUs, summing to 1.7 h.", "BoltzTraP2, band interpolation and Boltzmann transport, 5 runs (44 atoms, 32 bands): from 6 s (50 irreducible k-points) to 34 s (2,282 irreducible k-points) on 4 vCPUs, summing to 62 s.", "BoltzTraP2, band interpolation and Boltzmann transport (44 atoms, 32 bands, 6,156 irreducible k-points): 96 s on 32 vCPUs (AMD EPYC).", "Together these used 29 vCPU-hours."]}}